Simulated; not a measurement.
{"material": "P-3m1 Ba₅Nb₄O₁₅(0001) on Pnnm RuSb₂(010)", "family": "junctions of semiconductors and insulators", "design": {"substrate": "RuSb2", "film": "Ba5Nb4O15", "fit": 1}, "method": "One abrupt interface between two stoichiometric slabs in vacuum, at 0 K, with the film strained to the substrate. Indices are on the axes of each space group's standard setting. Each crystal was relaxed beforehand in r²SCAN+rVV10 in VASP. The learned potential PET-MAD ranked its faces and endings, and with D3 chose the arrangement, and but for magnetic metals and some other magnets set the film's thinning and inner displacements and each slab's far face, which DFT holds as they are. r²SCAN+rVV10 in our DFT code (PAW, 480 eV, dipole correction) relaxed up to 6 Å on each side of the interface, and the same atoms of each slab alone, for up to three pairs of endings. The values are those of the pair with the highest work of separation less the cost of its two cuts, which is the potential's less what the bare slabs gain in DFT. Band edges are those of the unstrained bulk crystals in HSE06, plus any spin–orbit shift from r²SCAN in VASP, lined up by the atoms' potentials in each slab's middle, and followed to the interface along any field there.", "check_against_measurements": {"summary": "The valence offsets were compared with published measurements on 103 pairs, whatever face was measured, and the conduction offsets on 40, many of them derived from measured gaps. They were 0.91 and 0.93 eV off (root mean square). Half of the valence offsets were within 0.38 eV, but 19 missed by over 1 eV, and the worst by 3.9 eV. Sorted afterwards, those with a face that is said to be made neutral by a partly filled plane, or with a warning of a field, did no better than predicting no change, and those with a gap of over 6 eV were about 1.2 eV off. The work and the dipole are unchecked. About a fifth of the library was added after this comparison: most of its magnets, ordered alloys and semimetals, every crystal of over 24 atoms, and those with Pr, Nd or a noble gas.", "properties": {"valence offset": {"bar": "missed, with a mean error in a change of 0.92 eV, against a bar of 0.35 and 1.76 for predicting no change", "least_change_taken_as_resolved": "0.95 eV"}, "conduction offset": {"bar": "missed, with a mean error in a change of 0.70 eV, against a bar of 0.35 and 1.42 for predicting no change", "least_change_taken_as_resolved": "0.95 eV"}}}, "warnings": ["Nothing tests how far the two crystals would react in time, or whether this interface could be grown. Other faces, endings or oxygen contents can give very different values."], "substrate": {"formula": "RuSb2", "space_group": "Pnnm", "lattice_lengths_A": [5.96, 6.696, 3.201], "face": "(010)", "cells_in_the_ending": 1, "outer_planes_before_relaxing": "Sb, Ru at 0.9 Å, Sb at 1.9 Å", "on_the_relaxed_bare_face": "each element's outermost atom lies at a depth of 0.0 Å for Sb and 1.1 Å for Ru", "hse06_gap_eV": 0.52, "r2scan_rvv10_gap_without_spin_orbit_coupling_eV": 0.17, "spin_orbit_coupling_included": true, "bare_ionisation_energy_eV": 5.37, "bare_electron_affinity_eV": 4.85}, "film": {"formula": "Ba5Nb4O15", "space_group": "P-3m1", "lattice_lengths_A": [5.789, 5.789, 11.753], "face": "(0001)", "cells_in_the_ending": 1, "outer_planes_before_relaxing": "Ba, O₃ at 0.5 Å, Nb at 1.3 Å, BaO₃ at 2.7 Å", "on_the_relaxed_bare_face": "each element's outermost atom lies at a depth of 0.0 Å for Ba, 0.2 Å for O and 1.1 Å for Nb", "note": "The lattice lengths are the unstrained crystal's, and the bare levels the strained film's.", "hse06_gap_eV": 4.1, "r2scan_rvv10_gap_without_spin_orbit_coupling_eV": 3.18, "spin_orbit_coupling_included": true, "bare_ionisation_energy_eV": 5.79, "bare_electron_affinity_eV": 1.69}, "fit": "2 cells of Ba₅Nb₄O₁₅(0001) on 3 of RuSb₂(010), with [11-20] along [100], in 57.2 Å² and 159 atoms; the film is strained by +2.9% and −4.2% in the plane and +0.9% along its normal", "values": {"valence_offset_eV": -1.14, "conduction_offset_eV": 2.44, "work_of_separation_J_per_m2": 0.3, "shortest_distance_across_A": 3.3, "interface_dipole_eV": -0.72, "alignment": "straddling (type I), with the lower conduction edge in RuSb₂ and the higher valence edge in RuSb₂"}, "standard_errors": {}, "definitions": {"valence_offset_eV": "The film's valence edge less the substrate's.", "conduction_offset_eV": "The film's conduction edge less the substrate's.", "work_of_separation_J_per_m2": "The energy to part the interface into two relaxed slabs, with the film still strained.", "shortest_distance_across_A": "The shortest distance between an atom of the substrate and one of the film.", "interface_dipole_eV": "How far joining raises the film's levels against the substrate's, from where a common vacuum level puts them."}, "search": ["the learned potential PET-MAD, with D3's dispersion, relaxed 32 placings, and has a work of separation of 0.43 J/m² for this one", "RuSb₂ ends, before relaxing and in one cell of its face, in Sb, Ru at 0.9 Å, Sb at 1.9 Å", "Ba₅Nb₄O₁₅ ends, before relaxing and in one cell of its face, in Ba, O₃ at 0.5 Å, Nb at 1.3 Å, BaO₃ at 2.7 Å"], "other_endings": [], "bonding": "shortest distance across 3.30 Å (O–Sb, the film's atom first); contacts within 1.17 times their covalent radii and 0.7 Å of both atoms' shortest: Ba–Sb 5.2 per nm² at 3.57–3.96 Å", "structure": {"cell_A": [[0.0, 5.96, 0.0], [-9.604, 0.0, 0.0], [0.0, 0.0, 60.48]], "symbols": "Sb Ru Sb Sb Ru Sb Sb Ru Sb Sb Ru Sb Sb Ru Sb Sb Ru Sb Sb Ru Sb Sb Ru Sb Sb Ru Sb Sb Ru Sb Sb Ru Sb Sb Ru Sb Sb Ru Sb Sb Ru Sb Sb Ru Sb Sb Ru Sb Sb Ru Sb Sb Ru Sb Sb Ru Sb Sb Ru Sb Sb Ru Sb Ba O O O Nb Ba O O O Nb Ba O O O Nb O O O Ba Nb O O O Ba Ba O O O Nb Ba O O O Nb Ba O O O Nb O O O Ba Nb O O O Ba Ba O O O Nb Ba O O O Nb Ba O O O Nb O O O Ba Nb O O O Ba Ba O O O Nb Ba O O O Nb Ba O O O Nb O O O Ba Nb O O O Ba", "substrate_atoms": 63, "positions_from_the_learned_potential_A": [[-4.8, 4.1, 6.82], [-6.4, 5.88, 7.96], [-4.8, 1.88, 8.73], [-6.4, 4.86, 10.26], [-4.8, 2.97, 11.18], [-6.4, 1.08, 12.13], [-4.8, 4.06, 13.58], [-6.4, 0.0, 14.53], [-4.8, 1.9, 15.48], [-6.4, 4.87, 16.93], [-4.8, 2.98, 17.88], [-6.4, 1.08, 18.82], [-4.8, 4.06, 20.28], [-6.4, 0.0, 21.22], [-4.8, 1.9, 22.17], [-6.4, 4.87, 23.62], [-4.81, 2.99, 24.58], [-6.4, 1.09, 25.49], [-4.8, 4.06, 27.03], [-6.38, 0.09, 27.81], [-4.8, 1.86, 29.02], [-1.6, 4.1, 6.82], [-3.2, 5.88, 7.96], [-1.6, 1.88, 8.73], [-3.2, 4.86, 10.26], [-1.6, 2.97, 11.18], [-3.2, 1.08, 12.13], [-1.6, 4.06, 13.58], [-3.2, 0.0, 14.53], [-1.6, 1.9, 15.48], [-3.2, 4.87, 16.93], [-1.6, 2.98, 17.88], [-3.2, 1.08, 18.82], [-1.6, 4.06, 20.28], [-3.2, 0.0, 21.22], [-1.6, 1.9, 22.17], [-3.2, 4.87, 23.62], [-1.61, 2.99, 24.58], [-3.2, 1.09, 25.49], [-1.61, 4.11, 27.0], [-3.23, 0.09, 27.8], [-1.63, 1.89, 28.84], [-8.0, 4.1, 6.82], [-9.6, 5.88, 7.96], [-8.0, 1.88, 8.73], [-0.0, 4.86, 10.26], [-8.01, 2.97, 11.18], [0.0, 1.08, 12.13], [-8.0, 4.06, 13.58], [0.0, 0.0, 14.53], [-8.0, 1.9, 15.48], [0.0, 4.87, 16.93], [-8.0, 2.98, 17.88], [0.0, 1.08, 18.82], [-8.0, 4.06, 20.28], [0.0, 0.0, 21.22], [-8.0, 1.9, 22.17], [0.0, 4.87, 23.62], [-8.0, 2.99, 24.58], [-9.6, 1.1, 25.49], [-7.99, 4.11, 27.0], [-0.0, 0.09, 27.8], [-7.98, 1.89, 28.85], [-2.92, 1.65, 53.66], [-3.03, 4.27, 53.29], [-5.58, 3.06, 53.39], [-5.25, 0.23, 53.32], [-6.2, 1.57, 52.51], [-4.65, 4.53, 51.25], [-4.73, 1.61, 50.96], [-2.25, 2.93, 51.01], [-2.34, 0.11, 51.05], [-3.07, 1.55, 49.97], [-6.29, 1.54, 48.72], [-3.88, 0.05, 48.72], [-3.89, 3.03, 48.72], [-1.49, 1.54, 48.72], [-4.69, 4.52, 47.47], [-3.05, 4.52, 46.46], [-5.46, 3.08, 46.43], [-5.46, 0.0, 46.43], [-3.08, 1.54, 46.24], [-6.31, 1.54, 44.96], [-4.67, 1.55, 44.13], [-2.31, 3.08, 44.12], [-2.3, 5.95, 44.11], [-4.7, 4.52, 43.62], [-3.07, 1.54, 41.96], [-3.1, 4.5, 41.45], [-5.47, 2.98, 41.46], [-5.47, 0.11, 41.47], [-6.27, 1.54, 40.62], [-4.69, 4.52, 39.34], [-4.73, 1.54, 39.12], [-2.31, 2.98, 39.15], [-2.31, 0.1, 39.15], [-3.09, 1.54, 38.11], [-6.29, 1.54, 36.86], [-3.88, 0.05, 36.86], [-3.89, 3.03, 36.87], [-1.49, 1.54, 36.86], [-4.71, 4.53, 35.59], [-3.04, 4.59, 34.65], [-5.43, 3.07, 34.56], [-5.53, 5.93, 34.58], [-3.13, 1.54, 34.32], [-6.35, 1.58, 33.05], [-4.74, 1.26, 32.25], [-2.58, 3.21, 32.27], [-2.23, 0.06, 32.2], [-4.83, 4.65, 31.65], [-7.72, 4.63, 53.66], [-7.83, 1.29, 53.29], [-0.78, 0.08, 53.39], [-0.45, 3.21, 53.32], [-1.4, 4.55, 52.51], [-9.45, 1.55, 51.25], [-9.53, 4.59, 50.96], [-7.05, 5.91, 51.01], [-7.14, 3.09, 51.05], [-7.88, 4.53, 49.97], [-1.49, 4.52, 48.72], [-8.69, 3.03, 48.72], [-8.69, 0.05, 48.72], [-6.29, 4.52, 48.72], [-9.49, 1.54, 47.47], [-7.85, 1.54, 46.46], [-0.66, 0.1, 46.43], [-0.66, 2.98, 46.43], [-7.88, 4.52, 46.24], [-1.51, 4.52, 44.96], [-9.48, 4.53, 44.13], [-7.11, 0.1, 44.12], [-7.1, 2.97, 44.11], [-9.51, 1.54, 43.62], [-7.87, 4.52, 41.96], [-7.9, 1.52, 41.45], [-0.67, 5.96, 41.46], [-0.67, 3.09, 41.47], [-1.47, 4.52, 40.62], [-9.49, 1.54, 39.34], [-9.53, 4.52, 39.12], [-7.11, 5.96, 39.15], [-7.11, 3.08, 39.15], [-7.89, 4.52, 38.11], [-1.49, 4.52, 36.86], [-8.69, 3.03, 36.86], [-8.69, 0.05, 36.87], [-6.29, 4.52, 36.86], [-9.5, 1.55, 35.6], [-7.86, 1.62, 34.6], [-0.63, 0.12, 34.54], [-0.73, 2.94, 34.58], [-7.92, 4.53, 34.28], [-1.61, 4.53, 33.06], [-9.58, 4.26, 32.29], [-7.31, 0.25, 32.24], [-6.93, 3.08, 32.2], [-0.05, 1.61, 31.97]], "relaxed_positions_A": [[-4.8, 4.1, 6.82], [-6.4, 5.88, 7.96], [-4.8, 1.88, 8.73], [-6.4, 4.86, 10.26], [-4.8, 2.97, 11.18], [-6.4, 1.08, 12.13], [-4.8, 4.06, 13.58], [-6.4, 0.0, 14.53], [-4.8, 1.9, 15.48], [-6.4, 4.87, 16.93], [-4.8, 2.98, 17.88], [-6.4, 1.08, 18.82], [-4.8, 4.06, 20.28], [-6.4, 0.0, 21.22], [-4.8, 1.9, 22.17], [-6.4, 4.87, 23.62], [-4.8, 2.99, 24.57], [-6.4, 1.11, 25.51], [-4.8, 4.05, 27.02], [-6.4, 0.07, 27.79], [-4.8, 1.84, 28.98], [-1.6, 4.1, 6.82], [-3.2, 5.88, 7.96], [-1.6, 1.88, 8.73], [-3.2, 4.86, 10.26], [-1.6, 2.97, 11.18], [-3.2, 1.08, 12.13], [-1.6, 4.06, 13.58], [-3.2, 0.0, 14.53], [-1.6, 1.9, 15.48], [-3.2, 4.87, 16.93], [-1.6, 2.98, 17.88], [-3.2, 1.08, 18.82], [-1.6, 4.06, 20.28], [-3.2, 0.0, 21.22], [-1.6, 1.9, 22.17], [-3.2, 4.87, 23.62], [-1.6, 2.99, 24.57], [-3.21, 1.11, 25.51], [-1.6, 4.07, 27.0], [-3.21, 0.07, 27.79], [-1.62, 1.87, 28.88], [-8.0, 4.1, 6.82], [-9.6, 5.88, 7.96], [-8.0, 1.88, 8.73], [-0.0, 4.86, 10.26], [-8.01, 2.97, 11.18], [0.0, 1.08, 12.13], [-8.0, 4.06, 13.58], [0.0, 0.0, 14.53], [-8.0, 1.9, 15.48], [0.0, 4.87, 16.93], [-8.0, 2.98, 17.88], [0.0, 1.08, 18.82], [-8.0, 4.06, 20.28], [0.0, 0.0, 21.22], [-8.0, 1.9, 22.17], [0.0, 4.87, 23.62], [-8.0, 2.99, 24.57], [-9.6, 1.11, 25.5], [-8.0, 4.07, 27.0], [-0.0, 0.07, 27.77], [-7.99, 1.86, 28.88], [-2.92, 1.61, 53.63], [-3.03, 4.23, 53.26], [-5.59, 3.02, 53.36], [-5.25, 0.19, 53.29], [-6.21, 1.53, 52.48], [-4.65, 4.49, 51.22], [-4.73, 1.57, 50.93], [-2.25, 2.89, 50.98], [-2.35, 0.07, 51.01], [-3.08, 1.51, 49.94], [-6.29, 1.5, 48.69], [-3.89, 0.01, 48.69], [-3.89, 2.99, 48.69], [-1.49, 1.5, 48.69], [-4.69, 4.48, 47.44], [-3.05, 4.48, 46.43], [-5.47, 3.04, 46.4], [-5.47, -0.04, 46.4], [-3.09, 1.5, 46.21], [-6.31, 1.5, 44.93], [-4.68, 1.51, 44.1], [-2.31, 3.04, 44.09], [-2.3, 5.91, 44.08], [-4.71, 4.48, 43.59], [-3.07, 1.5, 41.93], [-3.1, 4.46, 41.42], [-5.47, 2.94, 41.43], [-5.47, 0.07, 41.44], [-6.27, 1.5, 40.59], [-4.7, 4.48, 39.31], [-4.73, 1.5, 39.09], [-2.31, 2.94, 39.12], [-2.31, 0.06, 39.12], [-3.09, 1.5, 38.08], [-6.29, 1.5, 36.83], [-3.89, 0.01, 36.83], [-3.89, 2.99, 36.83], [-1.49, 1.5, 36.83], [-4.7, 4.49, 35.59], [-3.05, 4.55, 34.6], [-5.43, 3.05, 34.5], [-5.52, 5.89, 34.54], [-3.13, 1.5, 34.32], [-6.35, 1.51, 33.04], [-4.73, 1.27, 32.23], [-2.53, 3.14, 32.25], [-2.25, -0.0, 32.17], [-4.83, 4.56, 31.87], [-7.72, 4.59, 53.63], [-7.83, 1.25, 53.26], [-0.78, 0.04, 53.36], [-0.45, 3.17, 53.29], [-1.4, 4.51, 52.48], [-9.46, 1.51, 51.22], [-9.53, 4.55, 50.93], [-7.05, 5.87, 50.98], [-7.15, 3.05, 51.01], [-7.88, 4.49, 49.94], [-1.49, 4.48, 48.69], [-8.69, 2.99, 48.69], [-8.69, 0.01, 48.69], [-6.29, 4.48, 48.69], [-9.49, 1.5, 47.44], [-7.85, 1.5, 46.43], [-0.67, 0.06, 46.4], [-0.67, 2.94, 46.4], [-7.89, 4.48, 46.21], [-1.51, 4.48, 44.93], [-9.48, 4.49, 44.1], [-7.11, 0.06, 44.09], [-7.1, 2.93, 44.08], [-9.51, 1.5, 43.59], [-7.88, 4.48, 41.93], [-7.9, 1.48, 41.42], [-0.67, 5.92, 41.43], [-0.67, 3.05, 41.44], [-1.47, 4.48, 40.59], [-9.5, 1.5, 39.31], [-9.53, 4.48, 39.09], [-7.11, 5.92, 39.12], [-7.11, 3.04, 39.12], [-7.89, 4.48, 38.08], [-1.49, 4.48, 36.83], [-8.69, 2.99, 36.83], [-8.69, 0.01, 36.83], [-6.29, 4.48, 36.83], [-9.5, 1.51, 35.6], [-7.86, 1.56, 34.57], [-0.64, 0.08, 34.51], [-0.72, 2.9, 34.55], [-7.92, 4.48, 34.3], [-1.58, 4.5, 33.04], [-9.55, 4.27, 32.25], [-7.27, 0.14, 32.22], [-6.99, 2.99, 32.18], [-0.02, 1.56, 32.06]], "largest_force_eV_per_A": 0.051}, "run_times": ["structure search with the learned potential PET-MAD and D3 (159 atoms): 495 s on 16 vCPUs (AMD EPYC).", "r²SCAN+rVV10 potentials and edges of a bulk crystal in our DFT code, 2 runs (6 to 24 atoms): 5 to 6 s each on 16 vCPUs (AMD EPYC).", "HSE06 band edges of a bulk crystal in our DFT code (6 atoms): 38 s on 16 vCPUs (Intel Xeon).", "HSE06 band edges of a bulk crystal in our DFT code (24 atoms): 9 s on 60 vCPUs (AMD EPYC).", "r²SCAN+rVV10 relaxation of a slab in our DFT code, 3 runs (63 to 159 atoms): 142 to 1,970 s each on 16 vCPUs (Intel Xeon).", "r²SCAN+rVV10 single point of a slab in our DFT code, 3 runs (63 to 159 atoms): 42 to 435 s each on 16 vCPUs (Intel Xeon)."]}